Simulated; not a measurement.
{"property": "local vibrational modes of a defect", "host": "β-Ga₂O₃", "formula": "Ga2O3", "defect": "Al on a site of Ga paired with Si on a site of Ga", "symbol": "Al_Ga–Si_Ga", "charge": "+1", "space_group_of_the_host": "C2/m", "series": ["Local modes of Si on a site of Ga paired with another defect, in β-Ga₂O₃", "Local modes of Al_Ga–Si_Ga in β-Ga₂O₃, by charge", "Local modes of Al_Ga–Si_Ga(+1) across hosts"], "method": "Every value is calculated by DFT, and not measured, in the plane-wave PAW program VASP 6.6.1, and is in the meta-GGA r²SCAN unless it's under another method's name. The cell has 80 sites, on the lattice of r²SCAN in our DFT code, with one mean-value k-point, a cutoff of 500 eV and the PAW files Al, Ga_d_GW, O_GW_new and Si. Its charge has a uniform background, and its forces no correction for that. Each run began with a rough one in PBEsol, from neutral atoms, whose mismatch in charge can set off a BRMIX warning there. The form and spin that it starts from were the lowest at this charge in HSE06, in a search of many sites, shapes and spins in our DFT code, on an earlier build, in which this charge is stable for some Fermi levels. That leaves out states whose carrier spreads into the host's bands. Such a search misses a lower form in about 4% of cases. r²SCAN relaxed that start, and moved each light atom (Si#2 and Al#1) by ±0.02 Å along three axes. The other force constants began as the perfect supercell's in r²SCAN, with guessed springs for new bonds. Those that a local mode needs were then calculated, by further moves along it, until at least 95% of it lay along calculated moves. That analysis is by our own code. To compare methods, the screened hybrid HSE06 and the GGAs PBEsol and RPBE were each set to relax the defect in that cell, and to move it there along the highest of those modes, up to three (only the highest of a degenerate set), allowing for a small change in their shape. All keep that one lattice. Each method's own would change its values. There is no dispersion term, spin–orbit coupling, temperature or zero-point expansion of the lattice.", "lab_check": "For modes of heavier atoms, r²SCAN passed a check against 45 measured lines in semiconductors, with none in an oxide. It found no mode for one. Its harmonic values of the rest were 2.0% off on average and 9% at worst, and its changes between defects in one host were 8% off, with the right sign in 269 of the 270 that were over 3%. HSE06 was about 2% off, and PBEsol and RPBE 3 to 4% too low. Over both H and heavier atoms, 45 isotope shifts were 4.6% off. Most of the measured lines were read in abstracts, reviews and tables, and no mode in a gap of the host's bands was among them.", "known_error": "In 95 defects in oxides, nitrides and other crystals with wide gaps, a cell of about twice this size changed local modes by 0.5% on average and 2.6% at most, but for one that relaxed otherwise. A 2×2×2 k-mesh changed those of about 120 defects by 0.2% on average and 3% at most. Harder PAW files at 950 eV changed 115 defects' modes by 0.5% on average and 7% at most. Moving every atom changed three defects' by at most 0.2%. A mode near a band's edge can count as local in one cell and not in another, and one can be missed if it's weakly localised, above all in a gap, or if it lies mostly on a displaced neighbour. Under 1,000 cm⁻¹ HSE06's values, which come from its forces, are now and then rough. ", "definitions": "A local mode here lies outside the perfect crystal's phonon bands (over 1% above their top, or in a gap and 2.5% clear of them), and has at least 30% of its kinetic energy on the light atoms and their neighbours. The defect's other atoms may have modes of their own, which are given apart, and only where they were calculated and lie over 2% above the bands. The point group is that of the atoms within about 3 Å of the defect, to 0.05 Å. Modes that it makes degenerate are given as one, at their mean, since the cell's shape and its k-points can split them, and can lower the point group too. Wavenumbers are harmonic unless they're called anharmonic, and are for each element's commonest isotope. Whether a mode shows in infrared absorption or Raman scattering isn't calculated. A light atom's force constants and own wavenumbers are with every other atom held, along its three principal axes, and aren't lines of a spectrum. Its quartiles are those of the wavenumbers among which its kinetic energy along that axis is shared once all atoms move. Inside the host's bands these are rough, since they rest mostly on the perfect crystal's force constants, and are no sharp lines. A small v is a vacancy.", "structure_in_r²SCAN": {"shape": "One Al lies on a 6-fold site of Ga, with 6 O at 1.87 to 2.00 Å. One Si lies on a 4-fold site of Ga, with 4 O at 1.65 to 1.66 Å. Those two atoms are 3.26 Å apart.", "point_group": "Cs", "atoms_Å": {"Al#1": "0.000 0.000 0.000", "Si#2": "3.196 -0.009 -0.621", "O#3": "2.780 -0.010 -2.213", "O#4": "4.101 -1.367 -0.354", "O#5": "4.104 1.347 -0.351", "O#6": "1.947 0.000 0.475", "O#7": "0.308 -1.468 -1.123", "O#8": "0.297 1.473 -1.125", "O#9": "-1.864 0.008 -0.287", "O#10": "-0.142 1.431 1.381", "O#11": "-0.134 -1.440 1.384"}, "largest_force_left_eV/Å": 0.003}, "electrons_in_r²SCAN": {"net_spin_μB": 0, "least_gap_within_one_spin_at_the_k_point_eV": 3.96, "energies_of_other_net_spins_above_it_unrelaxed_eV": {"2 μB": 3.94}}, "top_of_the_host's_phonon_bands_in_r²SCAN": "809 cm⁻¹, from the force constants of a perfect cell of 170 sites. Those lack the long-range field of the longest longitudinal optical waves, which may lie higher, or in a gap. Without that field a gap among the optical bands can also close, and a mode in it then isn't listed.", "local_modes": [{"r²SCAN_wavenumber_cm⁻¹": 892, "degeneracy": 1, "lies": "10% above the host's phonon bands", "motion": "It mainly stretches O#3–Si#2.", "shares_of_its_kinetic_energy": {"O#3": 0.43, "Si#2": 0.36, "O#6": 0.08}, "moves_for_a_longest_of_1": {"Al#1": "0.05 0.00 0.05", "Si#2": "-0.02 0.00 0.69", "O#3": "-0.22 0.00 -0.98", "O#6": "0.33 0.00 -0.28", "O#7": "-0.01 -0.02 -0.13", "O#8": "-0.01 0.01 -0.14", "O#9": "-0.06 -0.02 -0.01", "O#10": "-0.10 0.03 0.05", "O#11": "-0.10 -0.04 0.05"}, "changes_of_bonds_with_those_moves": {"Si#2–O#3": 1.66, "Si#2–O#4": -0.14, "Si#2–O#5": -0.13, "Si#2–O#6": -0.9, "Al#1–O#7": 0.11, "Al#1–O#8": 0.11, "Al#1–O#9": 0.11, "Al#1–O#6": 0.19}, "isotopes_in_r²SCAN": [{"change": "³⁰Si in place of ²⁸Si at Si#2", "wavenumber_cm⁻¹": 882, "shift_cm⁻¹": -10.5}, {"change": "¹⁸O in place of ¹⁶O at O#3", "wavenumber_cm⁻¹": 874, "shift_cm⁻¹": -17.8}], "by_method_cm⁻¹": {"r²SCAN": 892, "HSE06": 903, "PBEsol": 870, "RPBE": 883}, "methods'_range_as_%_of_their_mean": 3.7}, {"r²SCAN_wavenumber_cm⁻¹": 881, "degeneracy": 1, "lies": "9% above the host's phonon bands", "shares_of_its_kinetic_energy": {"Si#2": 0.4, "O#5": 0.28, "O#4": 0.24}, "moves_for_a_longest_of_1": {"Si#2": "-0.03 -0.91 -0.02", "O#4": "-0.40 0.83 -0.13", "O#5": "0.45 0.88 0.14", "O#6": "0.01 0.05 0.01"}, "changes_of_bonds_with_those_moves": {"Si#2–O#4": -1.65, "Si#2–O#5": 1.75}, "isotopes_in_r²SCAN": [{"change": "³⁰Si in place of ²⁸Si at Si#2", "wavenumber_cm⁻¹": 869, "shift_cm⁻¹": -11.7}], "by_method_cm⁻¹": {"r²SCAN": 881, "HSE06": 890, "PBEsol": 861, "RPBE": 868}, "methods'_range_as_%_of_their_mean": 3.4}, {"r²SCAN_wavenumber_cm⁻¹": 858, "degeneracy": 1, "lies": "6% above the host's phonon bands", "shares_of_its_kinetic_energy": {"Si#2": 0.33, "O#4": 0.22, "O#5": 0.19, "O#6": 0.11}, "moves_for_a_longest_of_1": {"Al#1": "0.09 -0.01 0.04", "Si#2": "-0.91 0.05 -0.08", "O#3": "0.10 -0.01 0.23", "O#4": "0.53 -0.84 0.15", "O#5": "0.49 0.76 0.14", "O#6": "0.58 0.00 -0.37", "O#7": "-0.04 -0.07 -0.19", "O#8": "-0.04 0.09 -0.15", "O#9": "-0.10 0.02 -0.02", "O#10": "-0.17 0.08 0.12", "O#11": "-0.17 -0.07 0.13"}, "changes_of_bonds_with_those_moves": {"Si#2–O#3": -0.55, "Si#2–O#4": 1.55, "Si#2–O#5": 1.39, "Si#2–O#6": -1.31, "Al#1–O#7": 0.16, "Al#1–O#8": 0.17, "Al#1–O#9": 0.2, "Al#1–O#10": 0.14, "Al#1–O#11": 0.12, "Al#1–O#6": 0.39}, "isotopes_in_r²SCAN": [{"change": "³⁰Si in place of ²⁸Si at Si#2", "wavenumber_cm⁻¹": 849, "shift_cm⁻¹": -9.1}], "by_method_cm⁻¹": {"r²SCAN": 858, "HSE06": 865, "PBEsol": 836, "RPBE": 848}, "methods'_range_as_%_of_their_mean": 3.5}, {"r²SCAN_wavenumber_cm⁻¹": 825, "degeneracy": 1, "lies": "2% above the host's phonon bands, but so near them that the longest longitudinal optical waves, which the cell lacks, may reach it", "motion": "It's mostly a motion of other atoms, with under a tenth of its kinetic energy on Si#2 and Al#1.", "shares_of_its_kinetic_energy": {"O#6": 0.36, "O#4": 0.18, "O#5": 0.18, "O#3": 0.17}, "moves_for_a_longest_of_1": {"Al#1": "0.03 -0.01 -0.05", "Si#2": "0.14 0.00 -0.09", "O#3": "-0.16 0.01 -0.67", "O#4": "0.28 -0.64 0.08", "O#5": "0.27 0.64 0.08", "O#6": "-0.82 0.01 0.57", "O#7": "-0.01 0.01 0.15", "O#8": "-0.01 -0.01 0.15", "O#10": "0.12 -0.05 -0.09", "O#11": "0.13 0.05 -0.10"}, "changes_of_bonds_with_those_moves": {"Si#2–O#3": 0.64, "Si#2–O#4": 0.63, "Si#2–O#5": 0.63, "Si#2–O#6": 1.16, "Al#1–O#7": -0.14, "Al#1–O#8": -0.13, "Al#1–O#6": -0.68}, "isotopes_in_r²SCAN": [{"change": "¹⁸O in place of ¹⁶O at O#6", "no_value": "It then mixes with other modes, or no longer counts as local."}]}], "light_atoms_in_r²SCAN": [{"atom": "Si#2", "neighbours_Å": {"O#3": 1.646, "O#4": 1.653, "O#5": 1.653, "O#6": 1.662}, "principal_axes": [{"axis": "0.01 -1.00 -0.08", "force_constant_eV/Å²": 43.3, "own_wavenumber_cm⁻¹": 649, "quartiles_cm⁻¹": [370, 560, 880]}, {"axis": "-0.08 -0.08 0.99", "force_constant_eV/Å²": 41.9, "own_wavenumber_cm⁻¹": 638, "quartiles_cm⁻¹": [320, 500, 890]}, {"axis": "1.00 0.00 0.08", "force_constant_eV/Å²": 37.2, "own_wavenumber_cm⁻¹": 602, "quartiles_cm⁻¹": [270, 480, 860]}]}, {"atom": "Al#1", "neighbours_Å": {"O#7": 1.874, "O#8": 1.877, "O#9": 1.886, "O#10": 1.994, "O#11": 2.002, "O#6": 2.004}, "principal_axes": [{"axis": "0.00 1.00 0.06", "force_constant_eV/Å²": 19.9, "own_wavenumber_cm⁻¹": 448, "quartiles_cm⁻¹": [340, 420, 530]}, {"axis": "0.76 -0.04 0.65", "force_constant_eV/Å²": 16.4, "own_wavenumber_cm⁻¹": 406, "quartiles_cm⁻¹": [350, 390, 440]}, {"axis": "0.65 0.05 -0.75", "force_constant_eV/Å²": 15.2, "own_wavenumber_cm⁻¹": 392, "quartiles_cm⁻¹": [260, 390, 470]}]}], "bonds_by_method_Å": {"mean from Si#2 to O#3, O#4, O#5 and O#6": {"r²SCAN": 1.654, "HSE06": 1.651, "PBEsol": 1.663, "RPBE": 1.659}, "mean from Al#1 to O#7, O#8 and O#9": {"r²SCAN": 1.879, "HSE06": 1.881, "PBEsol": 1.885, "RPBE": 1.881}}, "host_crystal": {"primitive_cell_Å": ["0.0000 3.0398 0.0000", "-1.3888 0.0000 5.6410", "6.1283 -1.5199 0.0022"], "supercell_matrices": {"80 sites": [[-1, 1, -1], [2, 0, -1], [-3, -1, -1]]}}, "run_times": ["r²SCAN relaxation, force constants and local modes, in VASP, in the small cell (80 atoms): 6,404 s on 16 vCPUs (AMD EPYC).", "HSE06 relaxation and displacements, in VASP, in the small cell (80 atoms): 5,241 s on 32 vCPUs (AMD EPYC).", "PBEsol relaxation and displacements, in VASP, in the small cell (80 atoms): 536 s on 16 vCPUs (AMD EPYC).", "RPBE relaxation and displacements, in VASP, in the small cell (80 atoms): 511 s on 16 vCPUs (AMD EPYC).", "r²SCAN single point at another spin, in VASP, in the small cell (80 atoms): 220 s on 16 vCPUs (AMD EPYC)."]}